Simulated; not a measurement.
{"material": "Im-3m Mo(110) on I4/mmm Bi₂O₂Se(112)", "family": "metals on semiconductors and insulators", "design": {"substrate": "Bi2O2Se", "film": "Mo", "fit": 1}, "method": "One abrupt interface between two stoichiometric slabs in vacuum, at 0 K, with the film strained to the substrate. Indices are on the axes of each space group's standard setting. Each crystal was relaxed beforehand in r²SCAN+rVV10 in VASP. The learned potential PET-MAD ranked its faces and endings, and with D3 chose the arrangement, and but for magnetic metals and some other magnets set the film's thinning and inner displacements and each slab's far face, which DFT holds as they are. r²SCAN+rVV10 in our DFT code (PAW, 480 eV, dipole correction) relaxed up to 6 Å on each side of the interface, and the same atoms of each slab alone, for up to three pairs of endings. The values are those of the pair with the highest work of separation less the cost of its two cuts, which is the potential's less what the bare slabs gain in DFT. Band edges are those of the unstrained bulk crystals in HSE06, plus any spin–orbit shift, lined up by the atoms' potentials in each slab's middle, and followed to the interface along any field there. The spin–orbit shifts of Bi₂O₂Se are HSE06's own, on that build. They're how far the whole zone's edges move, against the mean potential, when the coupling is turned on.", "check_against_measurements": {"summary": "The barriers were compared with published measurements on 249 pairs, whatever face was measured and with a pair's two barriers related by its measured gap, and were 0.45 eV off for electrons and 0.53 for holes (root mean square), with the largest misses on wide gaps. Their differences between two substrates under one metal beat predicting none, though for electrons only narrowly without the gaps of over 5 eV, but those between two metals on one substrate didn't: they were 0.44 eV off against 0.38, though 70% of those measured at 0.2 eV or more had the right sign. The works were compared with those of 62 pairs, mostly from liquid drops on ceramics or glass and then raised by 28% (the median by which the solid metals' calculated surface energies exceed their liquids' measured surface tensions), and were 0.76 J/m² too high on average, most of all on nitrides, SiC and diamond, and their differences were worse than predicting none (1.04 against 0.54 J/m²). The dipole is unchecked. Where two metals' barriers were calculated to differ by 0.65 eV or more, the measured difference was typically a third of that, so a ranking of metals is the calculation's, and may not hold in real contacts. The 25 electron barriers that were calculated at 0.6 eV or less, with 1.5 eV or more for holes, were 0.5 eV too low on average. About a fifth of the library was added after this comparison: most of its magnets, ordered alloys and semimetals, every crystal of over 24 atoms, and those with Pr, Nd or a noble gas. Eleven electron barriers with those metals, seven of them Cr's, were then 0.77 eV off, or 0.43 without Cr on BN, which was 2.2 eV too low. Three more were stopped unfinished.", "properties": {"electron barrier": {"bar": "missed, with an error in a change of substrate of 0.63 eV, against a bar of 0.40 and 1.31 for predicting no change", "least_change_taken_as_resolved": "0.65 eV"}, "hole barrier": {"bar": "missed, with an error in a change of substrate of 0.80 eV, against a bar of 0.40 and 1.71 for predicting no change", "least_change_taken_as_resolved": "0.8 eV"}}, "failed": {"a barrier's change between two metals on one substrate": "an error of 0.44 eV, against a bar of 0.40 and 0.38 for predicting no change", "work of separation": "an error in a change of 1.04 J/m², against a bar of 0.45 and 0.54 for predicting no change"}}, "known_limit": "Against measurements of liquid metals on crystals with a gap, this method's works of separation did worse than predicting no change. They are those of ideal, clean faces, and can be many times the measured ones, above all on diamond, SiC and nitrides. Our DFT code often warns that a k-mesh, which is shifted off Γ, lacks the crystal's symmetry. For 107 bulk crystals with that warning, the HSE06 gaps were within 0.1 eV of VASP's. Its effect on the slabs is untested.", "warnings": ["Nothing tests how far the two crystals would react in time, or whether this interface could be grown. Other faces, endings or oxygen contents can give very different values."], "caution": "Some of these results are doubtful; see the notes after them.", "substrate": {"formula": "Bi2O2Se", "space_group": "I4/mmm", "lattice_lengths_A": [3.884, 3.884, 12.224], "face": "(112)", "cells_in_the_ending": 1, "outer_planes_before_relaxing": "Bi, O₂Se at 0.7 Å, Bi at 1.5 Å, Bi at 2.5 Å", "on_the_relaxed_bare_face": "each element's outermost atom lies at a depth of 0.0 Å for Bi, 0.3 Å for O and 0.4 Å for Se", "hse06_gap_eV": 0.86, "r2scan_rvv10_gap_without_spin_orbit_coupling_eV": 0.85, "spin_orbit_coupling_included": true, "bare_ionisation_energy_eV": 5.27, "bare_electron_affinity_eV": 4.41}, "film": {"formula": "Mo", "space_group": "Im-3m", "lattice_lengths_A": [3.149, 3.149, 3.149], "face": "(110)", "cells_in_the_ending": 1, "outer_planes_before_relaxing": "Mo, Mo at 2.2 Å", "note": "The lattice lengths are the unstrained crystal's, and the bare levels the strained film's.", "bare_work_function_eV": 4.8}, "fit": "11 cells of Mo(110) on 2 of Bi₂O₂Se(112), with [3-3-1] along [11-1], in 73.6 Å² and 156 atoms; the film is strained by −0.7% and −3.9% in the plane and +1.6% along its normal", "values": {"electron_barrier_eV": null, "hole_barrier_eV": null, "work_of_separation_J_per_m2": 2.26, "shortest_distance_across_A": 1.99, "interface_dipole_eV": null}, "standard_errors": {"electron_barrier_eV": null, "hole_barrier_eV": null, "interface_dipole_eV": null}, "definitions": {"electron_barrier_eV": "The substrate's conduction edge less the Fermi level.", "hole_barrier_eV": "The Fermi level less the substrate's valence edge.", "work_of_separation_J_per_m2": "The energy to part the interface into two relaxed slabs, with the film still strained.", "shortest_distance_across_A": "The shortest distance between an atom of the substrate and one of the film.", "interface_dipole_eV": "How far joining raises the film's levels against the substrate's, from where a common vacuum level puts them.", "standard_errors": "Rough allowances for tied endings, a field in a slab, charge in r²SCAN's bands or a semimetal's gap on the k-mesh. They aren't statistical, and leave out the method's own error."}, "search": ["the learned potential PET-MAD, with D3's dispersion, relaxed 32 placings, and has a work of separation of 2.26 J/m² for this one", "Bi₂O₂Se ends, before relaxing and in one cell of its face, in Bi, O₂Se at 0.7 Å, Bi at 1.5 Å, Bi at 2.5 Å"], "other_endings": [], "bonding": "shortest distance across 1.99 Å (Mo–O, the film's atom first); contacts within 1.17 times their covalent radii and 0.7 Å of both atoms' shortest: Mo–O 9.5 per nm² at 1.99–2.13 Å, Mo–Se 5.4 per nm² at 2.53–2.70 Å, Mo–Bi 6.8 per nm² at 2.83–3.33 Å", "structure": {"cell_A": [[0.0, 6.701, 0.0], [-10.987, 0.0, 0.0], [0.0, 0.0, 48.0]], "symbols": "Bi O O Se Bi Bi O O Se Bi Bi O O Se Bi Bi O O Se Bi Bi O O Se Bi Bi O O Se Bi Bi O O Se Bi Bi O O Se Bi Bi O O Se Bi Bi O O Se Bi Bi O O Se Bi Bi O O Se Bi Bi O O Se Bi Bi O O Se Bi Bi O O Se Bi Bi O O Se Bi Bi O O Se Bi Bi O O Se Bi Mo Mo Mo Mo Mo Mo Mo Mo Mo Mo Mo Mo Mo Mo Mo Mo Mo Mo Mo Mo Mo Mo Mo Mo Mo Mo Mo Mo Mo Mo Mo Mo Mo Mo Mo Mo Mo Mo Mo Mo Mo Mo Mo Mo Mo Mo Mo Mo Mo Mo Mo Mo Mo Mo Mo Mo Mo Mo Mo Mo Mo Mo Mo Mo Mo Mo", "substrate_atoms": 90, "positions_from_the_learned_potential_A": [[-2.75, 0.8, 6.89], [-1.44, 5.79, 7.23], [-4.06, 5.79, 7.23], [-0.01, 2.23, 7.25], [-2.75, 4.15, 7.86], [-0.0, 6.31, 8.81], [-4.1, 4.52, 9.63], [-1.4, 4.52, 9.63], [-2.75, 1.18, 9.61], [-10.99, 2.85, 10.31], [-2.75, 5.12, 11.41], [-1.37, 3.41, 12.15], [-4.12, 3.41, 12.15], [-0.0, 0.05, 12.15], [-2.75, 1.69, 12.88], [-0.0, 3.99, 13.92], [-4.12, 2.28, 14.65], [-1.37, 2.28, 14.65], [-2.75, 5.63, 14.65], [-0.0, 0.57, 15.39], [-2.75, 2.87, 16.42], [-1.37, 1.15, 17.16], [-4.12, 1.15, 17.16], [-0.0, 4.5, 17.16], [-2.75, 6.14, 17.89], [-0.0, 1.74, 18.93], [-4.12, 0.03, 19.66], [-1.37, 0.03, 19.66], [-2.75, 3.38, 19.66], [0.0, 5.01, 20.4], [-2.75, 0.61, 21.43], [-1.37, 5.6, 22.17], [-4.12, 5.6, 22.17], [0.0, 2.25, 22.17], [-2.96, 3.83, 23.04], [-0.13, 6.08, 23.86], [-4.23, 4.55, 24.72], [-1.35, 4.36, 24.58], [-2.7, 1.09, 24.46], [-0.13, 2.65, 24.93], [-2.52, 5.31, 27.1], [-1.44, 3.62, 28.28], [-4.39, 4.32, 27.7], [-6.27, 0.57, 27.96], [-3.27, 1.5, 27.65], [-8.24, 0.8, 6.89], [-6.93, 5.79, 7.23], [-9.55, 5.79, 7.23], [-5.5, 2.23, 7.25], [-8.24, 4.15, 7.86], [-5.5, 6.31, 8.81], [-9.59, 4.52, 9.63], [-6.89, 4.52, 9.63], [-8.24, 1.18, 9.61], [-5.49, 2.85, 10.31], [-8.24, 5.12, 11.41], [-6.87, 3.41, 12.15], [-9.61, 3.41, 12.15], [-5.49, 0.05, 12.15], [-8.24, 1.69, 12.88], [-5.49, 3.99, 13.92], [-9.61, 2.28, 14.65], [-6.87, 2.28, 14.65], [-8.24, 5.63, 14.65], [-5.49, 0.57, 15.39], [-8.24, 2.87, 16.42], [-6.87, 1.15, 17.16], [-9.61, 1.15, 17.16], [-5.49, 4.5, 17.16], [-8.24, 6.14, 17.89], [-5.49, 1.74, 18.93], [-9.61, 0.03, 19.66], [-6.87, 0.03, 19.66], [-8.24, 3.38, 19.66], [-5.49, 5.01, 20.4], [-8.24, 0.61, 21.43], [-6.87, 5.6, 22.17], [-9.61, 5.6, 22.17], [-5.49, 2.25, 22.17], [-8.16, 3.95, 22.92], [-5.42, 6.32, 23.88], [-9.63, 4.43, 24.72], [-6.92, 4.66, 24.89], [-8.17, 1.01, 24.61], [-5.51, 3.33, 26.03], [-8.46, 5.49, 26.32], [-7.06, 3.82, 27.75], [-10.01, 4.5, 28.75], [-0.01, 0.18, 27.23], [-9.09, 2.16, 27.54], [-1.37, 0.27, 41.11], [-10.86, 0.57, 38.93], [-1.38, 0.27, 36.67], [-10.88, 0.58, 34.43], [-1.37, 0.27, 32.13], [-10.91, 0.69, 29.87], [-3.37, 2.09, 41.11], [-1.87, 2.4, 38.93], [-3.37, 2.1, 36.67], [-1.89, 2.4, 34.41], [-3.38, 2.12, 32.11], [-1.85, 2.41, 29.9], [-0.37, 2.7, 41.11], [-9.86, 3.01, 38.93], [-0.38, 2.7, 36.67], [-9.87, 3.02, 34.42], [-0.39, 2.72, 32.18], [-9.84, 3.0, 30.13], [-2.37, 4.53, 41.11], [-0.88, 4.84, 38.93], [-2.38, 4.53, 36.67], [-0.89, 4.84, 34.42], [-2.37, 4.53, 32.1], [-0.9, 4.89, 29.76], [-4.37, 6.36, 41.11], [-2.87, 6.66, 38.93], [-4.37, 6.36, 36.67], [-2.88, 6.67, 34.41], [-4.36, 6.33, 32.15], [-2.89, 6.62, 29.96], [-6.37, 1.48, 41.11], [-4.87, 1.79, 38.93], [-6.37, 1.49, 36.67], [-4.87, 1.79, 34.42], [-6.38, 1.5, 32.17], [-4.97, 1.79, 29.96], [-5.37, 3.92, 41.11], [-3.87, 4.23, 38.93], [-5.37, 3.92, 36.67], [-3.87, 4.22, 34.4], [-5.36, 3.9, 32.14], [-4.04, 4.24, 29.71], [-7.37, 5.75, 41.11], [-5.87, 6.06, 38.93], [-7.37, 5.75, 36.67], [-5.87, 6.05, 34.41], [-7.35, 5.73, 32.19], [-5.9, 5.98, 30.07], [-9.36, 0.88, 41.11], [-7.87, 1.18, 38.93], [-9.37, 0.88, 36.67], [-7.87, 1.18, 34.44], [-9.38, 0.87, 32.22], [-7.9, 1.17, 29.94], [-8.36, 3.31, 41.11], [-6.87, 3.62, 38.93], [-8.37, 3.31, 36.67], [-6.86, 3.62, 34.44], [-8.34, 3.3, 32.18], [-6.92, 3.66, 29.64], [-10.36, 5.14, 41.11], [-8.87, 5.45, 38.93], [-10.37, 5.14, 36.67], [-8.88, 5.44, 34.43], [-10.38, 5.19, 32.16], [-8.92, 5.5, 30.05]], "relaxed_positions_A": [[-2.75, 0.8, 6.89], [-1.44, 5.79, 7.23], [-4.06, 5.79, 7.23], [-0.01, 2.23, 7.25], [-2.75, 4.15, 7.86], [-0.0, 6.31, 8.81], [-4.1, 4.52, 9.63], [-1.4, 4.52, 9.63], [-2.75, 1.18, 9.61], [-10.99, 2.85, 10.31], [-2.75, 5.12, 11.41], [-1.37, 3.41, 12.15], [-4.12, 3.41, 12.15], [0.0, 0.05, 12.15], [-2.75, 1.69, 12.88], [0.0, 3.99, 13.92], [-4.12, 2.28, 14.65], [-1.37, 2.28, 14.65], [-2.75, 5.63, 14.65], [0.0, 0.57, 15.39], [-2.75, 2.87, 16.42], [-1.37, 1.15, 17.16], [-4.12, 1.15, 17.16], [0.0, 4.5, 17.16], [-2.75, 6.14, 17.89], [0.0, 1.74, 18.93], [-4.12, 0.03, 19.66], [-1.37, 0.03, 19.66], [-2.75, 3.38, 19.66], [0.0, 5.01, 20.4], [-2.75, 0.61, 21.43], [-1.37, 5.6, 22.17], [-4.12, 5.6, 22.17], [0.0, 2.25, 22.17], [-2.96, 3.84, 23.07], [-0.12, 6.1, 23.86], [-4.24, 4.55, 24.74], [-1.34, 4.37, 24.6], [-2.7, 1.08, 24.43], [-0.08, 2.68, 24.97], [-2.6, 5.17, 26.95], [-1.4, 3.64, 28.21], [-4.43, 4.26, 27.67], [-6.2, 0.66, 27.93], [-3.24, 1.45, 27.62], [-8.24, 0.8, 6.89], [-6.93, 5.79, 7.23], [-9.55, 5.79, 7.23], [-5.5, 2.23, 7.25], [-8.24, 4.15, 7.86], [-5.5, 6.31, 8.81], [-9.59, 4.52, 9.63], [-6.89, 4.52, 9.63], [-8.24, 1.18, 9.61], [-5.49, 2.85, 10.31], [-8.24, 5.12, 11.41], [-6.87, 3.41, 12.15], [-9.61, 3.41, 12.15], [-5.49, 0.05, 12.15], [-8.24, 1.69, 12.88], [-5.49, 3.99, 13.92], [-9.61, 2.28, 14.65], [-6.87, 2.28, 14.65], [-8.24, 5.63, 14.65], [-5.49, 0.57, 15.39], [-8.24, 2.87, 16.42], [-6.87, 1.15, 17.16], [-9.61, 1.15, 17.16], [-5.49, 4.5, 17.16], [-8.24, 6.14, 17.89], [-5.49, 1.74, 18.93], [-9.61, 0.03, 19.66], [-6.87, 0.03, 19.66], [-8.24, 3.38, 19.66], [-5.49, 5.01, 20.4], [-8.24, 0.61, 21.43], [-6.87, 5.6, 22.17], [-9.61, 5.6, 22.17], [-5.49, 2.25, 22.17], [-8.15, 3.97, 23.0], [-5.44, 6.33, 23.89], [-9.64, 4.42, 24.72], [-6.93, 4.68, 24.9], [-8.21, 1.03, 24.56], [-5.6, 3.29, 26.04], [-8.48, 5.49, 26.44], [-7.15, 3.8, 27.66], [-9.95, 4.5, 28.7], [-0.13, 0.03, 27.28], [-9.14, 2.02, 27.58], [-1.37, 0.28, 41.13], [-10.86, 0.59, 38.94], [-1.37, 0.28, 36.68], [-10.87, 0.59, 34.41], [-1.38, 0.29, 32.11], [-10.91, 0.72, 29.88], [-3.37, 2.11, 41.13], [-1.87, 2.42, 38.94], [-3.37, 2.11, 36.68], [-1.88, 2.42, 34.4], [-3.38, 2.13, 32.12], [-1.86, 2.45, 29.85], [-0.37, 2.72, 41.13], [-9.86, 3.03, 38.94], [-0.37, 2.72, 36.68], [-9.87, 3.03, 34.42], [-0.39, 2.76, 32.15], [-9.85, 3.0, 30.09], [-2.37, 4.55, 41.13], [-0.87, 4.85, 38.94], [-2.37, 4.55, 36.68], [-0.89, 4.87, 34.41], [-2.36, 4.53, 32.09], [-0.82, 4.89, 29.67], [-4.37, 6.37, 41.13], [-2.87, 6.68, 38.94], [-4.37, 6.38, 36.68], [-2.87, 6.68, 34.41], [-4.36, 6.36, 32.15], [-2.86, 6.58, 29.96], [-6.36, 1.5, 41.13], [-4.87, 1.81, 38.94], [-6.37, 1.5, 36.68], [-4.86, 1.8, 34.42], [-6.38, 1.52, 32.16], [-4.94, 1.79, 29.97], [-5.36, 3.94, 41.13], [-3.87, 4.24, 38.94], [-5.37, 3.94, 36.68], [-3.87, 4.24, 34.41], [-5.35, 3.91, 32.16], [-4.04, 4.26, 29.74], [-7.36, 5.76, 41.13], [-5.87, 6.07, 38.94], [-7.37, 5.77, 36.68], [-5.86, 6.07, 34.42], [-7.35, 5.74, 32.19], [-5.88, 5.97, 30.02], [-9.36, 0.89, 41.13], [-7.86, 1.2, 38.94], [-9.36, 0.89, 36.68], [-7.86, 1.19, 34.42], [-9.39, 0.9, 32.21], [-7.86, 1.16, 29.96], [-8.36, 3.33, 41.13], [-6.86, 3.63, 38.94], [-8.36, 3.33, 36.68], [-6.86, 3.63, 34.44], [-8.34, 3.33, 32.18], [-6.91, 3.68, 29.63], [-10.36, 5.16, 41.13], [-8.86, 5.46, 38.94], [-10.36, 5.16, 36.68], [-8.87, 5.46, 34.44], [-10.37, 5.19, 32.15], [-8.9, 5.52, 30.05]], "largest_force_eV_per_A": 0.072}, "notes_on_the_results": {"warnings": ["The Fermi level has reached r²SCAN's own conduction band, whose carriers hold it back, so the barriers are less sure. The edges are read just behind the relaxed atoms.", "The joined cell has rearranged, moving an atom of O in Bi₂O₂Se by 1.9 Å, and another search could end elsewhere.", "The crystals have begun to react or mix, and the values include that. These atoms have lost at least half of their shortest bonds to their own crystal, and are bonded to the other: 1 Bi of Bi₂O₂Se (from O to Mo).", "The comparison with measurements had no search of the whole zone, and took every spin–orbit shift from r²SCAN, so it doesn't test how the edges of Bi₂O₂Se are found here."], "why_null": "Values of electron_barrier_eV, hole_barrier_eV and interface_dipole_eV that aren't known to be sound are left out."}, "run_times": ["structure search with the learned potential PET-MAD and D3 (156 atoms): 380 s on 16 vCPUs (AMD EPYC).", "r²SCAN+rVV10 potentials and edges of a bulk crystal in our DFT code (5 atoms): 5 s on 16 vCPUs (AMD EPYC).", "HSE06 band edges of a bulk crystal in our DFT code (5 atoms): 6 s on 16 vCPUs (AMD EPYC).", "r²SCAN+rVV10 relaxation of a slab in our DFT code, 3 runs (66 to 156 atoms): 89 to 777 s each on 16 vCPUs (AMD EPYC, Intel Xeon).", "r²SCAN+rVV10 single point of a slab in our DFT code (156 atoms): 374 s on 60 vCPUs (AMD EPYC).", "r²SCAN+rVV10 single point of a slab in our DFT code, 2 runs (66 to 90 atoms): 28 to 199 s each on 16 vCPUs (AMD EPYC).", "HSE06 band edges of Bi₂O₂Se, at listed points and over the zone, in our DFT code (5 atoms): 14 s on 16 vCPUs (AMD EPYC).", "HSE06 band edges of Bi₂O₂Se over the zone, without and with spin–orbit coupling, each started from r²SCAN, in our DFT code (5 atoms): 34 s on 16 vCPUs (Intel Xeon)."]}